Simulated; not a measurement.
{"series": "Adsorption of SiH3(NMe2) on AlN(10-10)", "what_changes": "how the surface is ended", "about": "These values are gathered from the members' own records, and the series may have further members that aren't given here. A pair of members is compared in the methods that have both. The methods disagree on it if two put it in opposite orders, each by more than any stated margin, and it's otherwise too close to tell if one is within that margin. Signs are counted likewise. A percentage is null where the mean size is within the margin. Agreement between methods doesn't show that they're right.", "quantities": [{"quantity": "adsorption energy, in eV", "methods_and_checks": ["Plane-wave PAW DFT, with one adsorbate in a periodic slab's cell. A learned potential proposed the poses, r²SCAN+rVV10 relaxed the best, and the other functionals took its lowest structure, which they relaxed again on metals and left as it was elsewhere, so another form may be lower in them. Each value is for the lowest structure found in which the adsorbate stays whole, counted from the clean slab and the free adsorbate, and is negative for binding. A member that reacted in every start, or in effect in its lowest structure, is missing. Reactions weren't searched for and no barrier was calculated, so a member with no remark on a lower product may be only metastable too. Members can also differ in their cell, as each one's coverage shows, and unlike surfaces in their slab's thickness and in how fully they're ended."], "members": [{"member": "bare AlN(10-10)", "note": "1.1 per nm²; Si bonded to the surface's N at 1.85 Å; the search also met a lower product of a reaction, at -4.01 eV in r²SCAN+rVV10; its class is unchecked against measurements", "r²SCAN+rVV10": -2.15, "rev-vdW-DF2": -1.96, "RPBE-D3": -2.0, "HSE06-D3": -2.36, "ωB97M-V": -2.18}, {"member": "AlN(10-10), with one F on each top Al and one H on each top N", "note": "1.1 per nm²; no bond to the surface; its class is unchecked against measurements", "r²SCAN+rVV10": -0.53, "rev-vdW-DF2": -0.46, "RPBE-D3": -0.48, "HSE06-D3": -0.59, "ωB97M-V": -0.56}, {"member": "AlN(10-10), with one NH₂ on each top Al and one H on each top N", "note": "1.1 per nm²; hydrogen-bonded; its class is unchecked against measurements", "r²SCAN+rVV10": -0.45, "rev-vdW-DF2": -0.37, "RPBE-D3": -0.42, "HSE06-D3": -0.52, "ωB97M-V": -0.49}, {"member": "AlN(10-10), with one OH on each top Al and one H on each top N", "note": "1.1 per nm²; hydrogen-bonded; counted from a metastable form of the clean slab; its class is unchecked against measurements", "r²SCAN+rVV10": -0.56, "rev-vdW-DF2": -0.5, "RPBE-D3": -0.52, "HSE06-D3": -0.6, "ωB97M-V": -0.56}], "agreement": {"margin": 0.05, "all methods": {"on_each_member's_sign": {"agree": 4, "disagree": 0}, "on_each_pair's_order": {"agree": 5, "disagree": 0, "too_close_to_tell": 1}}, "rev-vdW-DF2 against r²SCAN+rVV10": {"on_each_member's_sign": {"agree": 4, "disagree": 0}, "on_each_pair's_order": {"agree": 5, "disagree": 0, "too_close_to_tell": 1}, "mean_difference": 0.1, "mean_absolute_difference_as_percent_of_the_mean_size": 10.8, "mean_absolute_difference_in_changes_between_members_as_percent_of_their_mean_size": 7.8}, "RPBE-D3 against r²SCAN+rVV10": {"on_each_member's_sign": {"agree": 4, "disagree": 0}, "on_each_pair's_order": {"agree": 5, "disagree": 0, "too_close_to_tell": 1}, "mean_difference": 0.0675, "mean_absolute_difference_as_percent_of_the_mean_size": 7.3, "mean_absolute_difference_in_changes_between_members_as_percent_of_their_mean_size": 7.2}, "HSE06-D3 against r²SCAN+rVV10": {"on_each_member's_sign": {"agree": 4, "disagree": 0}, "on_each_pair's_order": {"agree": 5, "disagree": 0, "too_close_to_tell": 1}, "mean_difference": -0.095, "mean_absolute_difference_as_percent_of_the_mean_size": 10.3, "mean_absolute_difference_in_changes_between_members_as_percent_of_their_mean_size": 10.1}, "ωB97M-V against r²SCAN+rVV10": {"on_each_member's_sign": {"agree": 4, "disagree": 0}, "on_each_pair's_order": {"agree": 5, "disagree": 0, "too_close_to_tell": 1}, "mean_difference": -0.025, "mean_absolute_difference_as_percent_of_the_mean_size": 2.7, "mean_absolute_difference_in_changes_between_members_as_percent_of_their_mean_size": 2.3}}}]}